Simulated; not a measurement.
{"film": "amorphous In–Ga–Zn oxide (In:Ga:Zn = 2:3:1)", "defect": "one H in an oxygen vacancy", "series": "Single H atoms in oxygen vacancies in amorphous In–Ga–Zn oxide (In:Ga:Zn = 2:3:1), from site to site", "method": "Plane-wave PAW DFT in our DFT code, at the one k-point (¼, ¼, ¼) and at the film's own fixed lattice. r²SCAN found the structures, with the middle of a smooth cutoff at 330 eV in the searches and then at 540 eV. HSE06, DD-PBE0 and HISS are single points at those structures, at 510 eV. DD-PBE0 has 1/ε∞ = 0.282 of exact exchange, by the film's calculated ε∞, and HISS is a double range-separated hybrid. An even number of electrons was relaxed without spin, and then tested for a lower magnetic state in r²SCAN, but in the hybrids only at saddles with a narrow gap. \"HSE06, relaxed\" is no single point, but has each structure converged again in HSE06. At each charge DFT relaxed starting structures about the site, and for a full shell that stayed there a learned potential proposed more. The lowest form at the site was taken, which needn't be the lowest in the cell. Where hops were searched, it then settled, step by step, into any lower minimum that it reaches with its electrons kept, either over less than 0.2 eV or, if that minimum is no hop away, by a way no higher than its lowest hop. Values are for the settled form unless they say otherwise. Only forms with the H on metal were searched, and a hydroxyl beside trapped electrons may lie lower. Further electrons count as the defect's if a metal within 4.2 Å of the H has a good share of them, so their trap may be a new bond beside it. Some starts at −1 moved metals or an O by 1 to 3 Å to make room for one, and how fast such a form arises is unknown. The learned potential followed up only the first round of those starts, and only where that gave a new or lower form. A hop moves an O or H by over 1.5 Å to another site, or changes what an H is bonded to. It keeps any trapped electrons at every minimum and saddle on its way, and in r²SCAN has a barrier back of at least 0.15 eV. Its barrier is r²SCAN's highest saddle over the start, with no zero-point energy or correction for images. Where it has several, those within 0.1 eV of that one were tested too, and some lower ones, as where its prefactor is large. Its rate adds the waiting time over any of them that lengthens the wait by a quarter or more in some method. An untested one may still be the slowest. A rate is along that one way, and counts no time in any minimum but the start. A hop's end may fall further. A single hop may be undone, so these aren't the activation energies of diffusion. Climbing-image nudged elastic bands (NEBs) ran towards the likeliest neighbouring minima. A saddle was sought at each hump, and any that converged was relaxed down both sides, until saddles, or NEBs with no hump, joined the two ends, or a few rounds had run. The lowest hops found are given, with each sort of end in turn. Rates are from harmonic transition-state theory with quantum modes and no thermal expansion, times Skodje and Truhlar's tunnelling factor for a parabolic barrier. A prefactor is one saddle's rate divided by exp(−barrier/kT), so it includes the zero-point energy, which the barrier leaves out. Every method's rate has r²SCAN's prefactor, in which any other mode within 15 cm⁻¹ of zero counts as 15. The modes are the whole cell's, at the lower cutoff. Structures and charges are r²SCAN's. In, Ga and Zn count as bonded to O within 2.65, 2.35 and 2.5 Å, and to H within 2.45, 2.2 and 2.25. A bond to O is broken or made if it passes that by 0.15 Å on both sides. Coordinates are in Å from the O, the vacant site, the H or the middle of two H.", "film's_making": "The film is modelled by 8 cubic, periodic and stoichiometric cells of 174 atoms, with no surface and no hydrogen of their own. A learned potential cooled each from a melt, at 10 K/ps from 1,900 to 700 K, at no pressure. r²SCAN relaxed the cells to zero pressure, though a cube keeps a shear stress of about 1 GPa, and aged them: it put a vacancy (neutral, and +2) or a proton at each O, or a hydride beside each metal atom, relaxed, undid that and relaxed again, and kept any form that was over 0.04 eV lower with no O–O or metal–metal bond. A wider search can still find lower ones. A sputtered or ALD film isn't made so, and its structure may differ.", "known_errors": "At 34 sites r²SCAN's search was repeated with twice the effort and another seed. Of their 50 lowest barriers, 37 stayed within 0.05 eV. The rest moved by a median of 24%, and three several-fold, mostly as the defect began in another form. At the full cutoff and with opposite finite differences, 12 hops' r²SCAN prefactors moved by 0.08 of a decade (root mean square; 20%), but the harmonic approximation itself wasn't tested. Converged again in cells eight times as large, in r²SCAN at the lower cutoff, 61 barriers moved by 0.10 eV (root mean square; 12% of their mean), and most where the defect rearranges the film widely. Nine more had saddles whose filled level lay over r²SCAN's conduction edge or within 0.3 eV of it, and at least four of those ionised. Even with their electrons kept at the defect, the nine fell by 25% on average (17% in HSE06 at those structures), and two by over 75%. At the same structures, 31 r²SCAN barriers differed in VASP by 0.05 eV (root mean square; 6%). Against the RPA at the same structures, 36 barriers of defects with H were on average 12% lower in r²SCAN, and 7 to 8% in HSE06 and DD-PBE0, while HISS's scattered by 12%. For 24 of bare vacancies, the root mean square difference was 5% in HSE06 and DD-PBE0, 10% in r²SCAN and 14% in HISS.", "lab_check": "We found no measured barrier or rate that is known to be this defect's, so these values are unchecked. Models of films' anneals and transistors' drift that were built on like calculations have missed their tests against measurements.", "cell": {"atoms": "In24 Ga36 Zn12 O102", "side_Å": 12.98, "film's_density_g/cm³": 5.81}, "site": "cell 7, site 93 (In3), an O that was chosen at random, apart from its cell's others", "charges": [{"charge": "+1", "start": {"vacant_O_site_in_the_perfect_film": {"its_metals_(and_how_many_O_each_has)": "In at 2.05 Å (4 O), In at 2.08 Å (5 O), In at 2.11 Å (5 O)", "Bader_charge_e": -1.28, "electron's_potential_energy_over_the_mean_at_O_eV": 0.71}, "hydrogen_is": "H on metal", "hydrogen": [{"nearest_O_Å": 2.594, "its_metals": "In at 1.98 Å (5 O), In at 2.13 Å (4 O), In at 2.40 Å (4 O)", "Bader_charge_e": -0.49}]}, "search": "36 relaxations at neighbouring places, 21 NEBs and 29 saddles", "ionising": "It can give electrons to the conduction band, as it becomes a hydroxyl. In r²SCAN the lowest such way found has its top 1.59 eV over the start. That is only an upper bound, and has no rate, since the band lies well over its true edge at this k-point.", "hops": [{"hop": "from H on metal to a hydroxyl", "saddles_on_the_way": 1, "H_moves_Å": [2.23], "film's_change": {"furthest_move": "O by 0.99 Å", "move_over_0.5_Å": "3 O and 2 In", "bonds_broken": "1 In–O and 1 Zn–O", "bonds_made": "2 Zn–O"}, "saddle": {"its_unstable_mode_moves_most": "H", "hydrogen": [{"nearest_O_Å": 1.42, "next_O_Å": 2.65, "between_those_O_Å": 2.87, "nearest_O's_metals": "Ga at 1.86 Å (4 O), In at 2.07 Å (4 O), Zn at 2.10 Å (5 O)", "its_metals": "In at 1.97 Å (3 O), In at 2.29 Å (4 O)", "Bader_charge_e": 0.0}], "atoms_within_3.5_Å_of_the_moving_H_xyz": "H 0.00 0.00 0.00; O -1.23 -0.68 0.19; In 1.59 1.09 -0.41; In -1.62 0.28 -1.60; Ga -0.46 -2.29 0.72; O 0.90 -1.72 1.81; O -1.64 2.12 -0.65; In 1.37 -1.59 -1.90; O -0.42 -0.95 -2.84; Zn 1.77 -0.06 2.52; O -1.11 1.76 2.36; O 0.16 -3.05 -0.81; O 2.78 1.09 1.26; O 2.71 0.15 -2.01; Zn -2.96 -1.04 1.33; O 1.19 3.04 -1.16", "imaginary_wavenumber_cm⁻¹": 1093}, "end": {"hydrogen_is": "a hydroxyl", "hydrogen": [{"nearest_O_Å": 0.979, "next_O_Å": 2.15, "between_those_O_Å": 3.07, "nearest_O's_metals": "Ga at 1.94 Å (4 O), Zn at 2.15 Å (5 O), In at 2.17 Å (4 O)", "Bader_charge_e": 0.6}], "trapped_electrons": {"of_the_highest_filled_level": "In with 3 O has 22% (and gains 0.73 e), In with 5 O has 10% (and gains 0.31 e)", "closest_of_those_metals": "In–In at 2.82 Å, against 3.33 in the perfect film"}}, "end_over_the_start_eV": {"r²SCAN": -0.06, "HSE06": -0.11, "DD-PBE0": -0.08, "HISS": 0.11, "HSE06, relaxed": -0.12}, "barrier_eV": {"r²SCAN": 1.02, "HSE06": 1.03, "DD-PBE0": 1.07, "HISS": 1.23, "HSE06, relaxed": 1.03}, "barrier's_range_across_methods": {"eV": 0.21, "percent_of_their_mean": 20}, "zero-point_change_eV": -0.04, "rates": {"100 °C": {"prefactor_THz": 16.0, "log10_of_the_rate_per_second": {"r²SCAN": -0.6, "HSE06": -0.7, "DD-PBE0": -1.2, "HISS": -3.4, "HSE06, relaxed": -0.7}, "range_in_decades": 2.8, "H's_rate_over_D's": 2.5}, "250 °C": {"prefactor_THz": 8.2, "log10_of_the_rate_per_second": {"r²SCAN": 3.1, "HSE06": 3.0, "DD-PBE0": 2.6, "HISS": 1.1, "HSE06, relaxed": 3.0}, "range_in_decades": 2.0, "H's_rate_over_D's": 1.8}, "400 °C": {"prefactor_THz": 6.4, "log10_of_the_rate_per_second": {"r²SCAN": 5.2, "HSE06": 5.1, "DD-PBE0": 4.8, "HISS": 3.6, "HSE06, relaxed": 5.1}, "range_in_decades": 1.6, "H's_rate_over_D's": 1.6}}}, {"hop": "from H on metal to a hydroxyl", "saddles_on_the_way": 1, "H_moves_Å": [2.57], "film's_change": {"furthest_move": "In by 1.02 Å", "move_over_0.5_Å": "1 In", "bonds_broken": "2 In–O", "bonds_made": "1 In–O and 2 Zn–O"}, "saddle": {"its_unstable_mode_moves_most": "H", "hydrogen": [{"nearest_O_Å": 1.519, "its_metals": "In at 2.03 Å (3 O), In at 2.33 Å (5 O)", "Bader_charge_e": -0.07}], "atoms_within_3.5_Å_of_the_moving_H_xyz": "H 0.00 0.00 0.00; O -0.14 -0.87 1.23; In 0.74 1.74 -0.75; In 0.37 -0.89 -2.12; Ga -1.58 -1.81 0.47; Zn 0.67 0.72 2.36; O 1.69 1.85 1.06; O -2.74 -0.50 -0.07; O -0.86 -2.42 -1.11; O 2.10 -1.62 -1.14; O 2.19 -0.81 2.07; O 1.90 0.89 -2.33; In -2.60 0.73 -1.68; Ga 0.89 -2.27 2.33; O -1.40 -0.27 -3.12", "imaginary_wavenumber_cm⁻¹": 1168}, "end": {"hydrogen_is": "a hydroxyl", "hydrogen": [{"nearest_O_Å": 0.97, "next_O_Å": 2.16, "between_those_O_Å": 3.1, "nearest_O's_metals": "Ga at 1.93 Å (4 O), Ga at 2.05 Å (5 O), Zn at 2.39 Å (5 O)", "Bader_charge_e": 0.58}], "trapped_electrons": {"of_the_highest_filled_level": "In with 3 O has 21% (and gains 0.69 e), In with 4 O has 10% (and gains 0.33 e), In with 4 O has 6% (and gains 0.17 e)", "closest_of_those_metals": "In–In at 2.87 Å, against 3.33 in the perfect film"}}, "end_over_the_start_eV": {"r²SCAN": -0.48, "HSE06": -0.48, "DD-PBE0": -0.42, "HISS": -0.19, "HSE06, relaxed": -0.48}, "barrier_eV": {"r²SCAN": 1.06, "HSE06": 1.15, "DD-PBE0": 1.22, "HISS": 1.5, "HSE06, relaxed": 1.14}, "barrier's_range_across_methods": {"eV": 0.45, "percent_of_their_mean": 37}, "zero-point_change_eV": -0.1, "rates": {"100 °C": {"prefactor_THz": 1300.0, "log10_of_the_rate_per_second": {"r²SCAN": 0.9, "HSE06": -0.4, "DD-PBE0": -1.4, "HISS": -5.2, "HSE06, relaxed": -0.3}, "range_in_decades": 6.0, "H's_rate_over_D's": 2.8}, "250 °C": {"prefactor_THz": 480.0, "log10_of_the_rate_per_second": {"r²SCAN": 4.5, "HSE06": 3.6, "DD-PBE0": 2.9, "HISS": 0.2, "HSE06, relaxed": 3.7}, "range_in_decades": 4.3, "H's_rate_over_D's": 1.9}, "400 °C": {"prefactor_THz": 330.0, "log10_of_the_rate_per_second": {"r²SCAN": 6.6, "HSE06": 5.9, "DD-PBE0": 5.3, "HISS": 3.3, "HSE06, relaxed": 6.0}, "range_in_decades": 3.3, "H's_rate_over_D's": 1.6}}}, {"hop": "H moves among the metals", "saddles_on_the_way": 1, "H_moves_Å": [3.93], "film's_change": {"furthest_move": "O by 1.30 Å", "move_over_0.5_Å": "4 O", "bonds_broken": "2 Zn–O", "bonds_made": "2 In–O"}, "saddle": {"its_unstable_mode_moves_most": "H", "hydrogen": [{"nearest_O_Å": 2.302, "its_metals": "Zn at 1.55 Å (3 O)", "Bader_charge_e": -0.36}], "atoms_within_3.5_Å_of_the_moving_H_xyz": "H 0.00 0.00 0.00; Zn 0.82 -1.30 0.20; O -2.04 0.84 0.65; O 2.43 -0.72 -0.86; O 0.38 2.76 0.07; Ga -1.19 2.49 0.78; Ga -2.17 -0.55 1.85; O 2.18 0.62 1.86; Ga 1.77 2.20 1.05; In 1.96 0.73 -2.21; O 0.12 -3.05 -0.14; O -1.02 -1.89 2.38; O -2.30 -2.05 -1.47; O -2.35 0.98 -2.34", "imaginary_wavenumber_cm⁻¹": 145}, "end": {"hydrogen_is": "H on metal", "hydrogen": [{"nearest_O_Å": 2.368, "its_metals": "Zn at 1.62 Å (3 O), Ga at 1.88 Å (4 O)", "Bader_charge_e": -0.43}]}, "end_over_the_start_eV": {"r²SCAN": 1.43, "HSE06": 1.45, "DD-PBE0": 1.44, "HISS": 1.33, "HSE06, relaxed": 1.45}, "barrier_eV": {"r²SCAN": 1.74, "HSE06": 1.79, "DD-PBE0": 1.77, "HISS": 1.66, "HSE06, relaxed": 1.8}, "barrier's_range_across_methods": {"eV": 0.14, "percent_of_their_mean": 8}, "zero-point_change_eV": 0.07, "rates": {"100 °C": {"prefactor_THz": 0.25, "log10_of_the_rate_per_second": {"r²SCAN": -12.1, "HSE06": -12.8, "DD-PBE0": -12.5, "HISS": -11.1, "HSE06, relaxed": -12.9}, "range_in_decades": 1.8, "H's_rate_over_D's": 1.0}, "250 °C": {"prefactor_THz": 0.41, "log10_of_the_rate_per_second": {"r²SCAN": -5.2, "HSE06": -5.6, "DD-PBE0": -5.4, "HISS": -4.4, "HSE06, relaxed": -5.7}, "range_in_decades": 1.3, "H's_rate_over_D's": 1.0}, "400 °C": {"prefactor_THz": 0.52, "log10_of_the_rate_per_second": {"r²SCAN": -1.3, "HSE06": -1.7, "DD-PBE0": -1.5, "HISS": -0.7, "HSE06, relaxed": -1.8}, "range_in_decades": 1.0, "H's_rate_over_D's": 1.0}}}]}], "note_on_the_runs": "A run of rough relaxations has up to four, with the time of all and the steps of the longest.", "run_times": ["rough r²SCAN relaxations of a search, in our DFT code, 9 runs (174 atoms): 557 to 946 s each on 4 vCPUs (AMD EPYC, Intel Xeon).", "rough r²SCAN bands, with their saddles and descents, in our DFT code, 21 runs (174 atoms): 532 to 2,610 s each on 8 vCPUs (AMD EPYC, Intel Xeon).", "r²SCAN saddle search and single point, in our DFT code, 4 runs (174 atoms): 362 to 911 s each on 8 vCPUs (AMD EPYC, Intel Xeon).", "single points in HSE06, DD-PBE0, HISS, with the search for lower states, in our DFT code, 6 runs (174 atoms): 42 to 56 s each on one H100.", "HSE06 saddle search and single point, in our DFT code, 3 runs (174 atoms): 30 to 38 s each on one H100.", "r²SCAN relaxation and single point, in our DFT code, 3 runs (174 atoms): 185 to 708 s each on 8 vCPUs (AMD EPYC, Intel Xeon).", "HSE06 relaxation and single point, in our DFT code, 3 runs (174 atoms): 25 to 42 s each on one H100.", "the whole cell's rough r²SCAN force constants, by finite differences, in our DFT code, 4 runs (174 atoms): 189 to 212 s each on one H100."]}